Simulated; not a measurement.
{"material": "Pm-3m ScPt₃(100) on P-4m2 InGaSb₂(001) [zincblende (100)]", "family": "metals on semiconductors and insulators", "design": {"substrate": "InGaSb2", "film": "ScPt3", "fit": 1}, "method": "One abrupt interface between two stoichiometric slabs in vacuum, at 0 K, with the film strained to the substrate. Indices are on the axes of each space group's standard setting. Each crystal was relaxed beforehand in r²SCAN+rVV10 in VASP. The learned potential PET-MAD ranked its faces and endings, and with D3 chose the arrangement, and but for magnetic metals and some other magnets set the film's thinning and inner displacements and each slab's far face, which DFT holds as they are. r²SCAN+rVV10 in our DFT code (PAW, 480 eV, dipole correction) relaxed up to 6 Å on each side of the interface, and the same atoms of each slab alone, for up to three pairs of endings. The values are those of the pair with the highest work of separation less the cost of its two cuts, which is the potential's less what the bare slabs gain in DFT. Band edges are those of the unstrained bulk crystals in HSE06, plus any spin–orbit shift from r²SCAN in VASP, lined up by the atoms' potentials in each slab's middle, and followed to the interface along any field there.", "check_against_measurements": {"summary": "The barriers were compared with published measurements on 249 pairs, whatever face was measured and with a pair's two barriers related by its measured gap, and were 0.45 eV off for electrons and 0.53 for holes (root mean square), with the largest misses on wide gaps. Their differences between two substrates under one metal beat predicting none, though for electrons only narrowly without the gaps of over 5 eV, but those between two metals on one substrate didn't: they were 0.44 eV off against 0.38, though 70% of those measured at 0.2 eV or more had the right sign. The works were compared with those of 62 pairs, mostly from liquid drops on ceramics or glass and then raised by 28% (the median by which the solid metals' calculated surface energies exceed their liquids' measured surface tensions), and were 0.76 J/m² too high on average, most of all on nitrides, SiC and diamond, and their differences were worse than predicting none (1.04 against 0.54 J/m²). The dipole is unchecked. Where two metals' barriers were calculated to differ by 0.65 eV or more, the measured difference was typically a third of that, so a ranking of metals is the calculation's, and may not hold in real contacts. The 25 electron barriers that were calculated at 0.6 eV or less, with 1.5 eV or more for holes, were 0.5 eV too low on average. About a fifth of the library was added after this comparison: most of its magnets, ordered alloys and semimetals, every crystal of over 24 atoms, and those with Pr, Nd or a noble gas. Eleven electron barriers with those metals, seven of them Cr's, were then 0.77 eV off, or 0.43 without Cr on BN, which was 2.2 eV too low. Three more were stopped unfinished.", "properties": {"electron barrier": {"bar": "missed, with an error in a change of substrate of 0.63 eV, against a bar of 0.40 and 1.31 for predicting no change", "least_change_taken_as_resolved": "0.65 eV"}, "hole barrier": {"bar": "missed, with an error in a change of substrate of 0.80 eV, against a bar of 0.40 and 1.71 for predicting no change", "least_change_taken_as_resolved": "0.8 eV"}}, "failed": {"a barrier's change between two metals on one substrate": "an error of 0.44 eV, against a bar of 0.40 and 0.38 for predicting no change", "work of separation": "an error in a change of 1.04 J/m², against a bar of 0.45 and 0.54 for predicting no change"}}, "warnings": ["Under this face, InGaSb₂'s ordered cell has planes with unlike shares of In and Ga, where a random alloy's are alike. So its bare levels and the values belong to this ordering and ending, and needn't be the alloy's.", "InGaSb₂ is a small ordered cell, which stands for a crystal whose mixed atoms are usually disordered. Its gap and band edges may differ from a random one's by a few tenths of an eV.", "Nothing tests how far the two crystals would react in time, or whether this interface could be grown. Other faces, endings or oxygen contents can give very different values."], "caution": "Some of these results are doubtful; see the notes after them.", "substrate": {"formula": "InGaSb2", "space_group": "P-4m2", "lattice_lengths_A": [4.445, 4.445, 6.388], "face": "(001)", "cells_in_the_ending": 2, "outer_planes_before_relaxing": "Ga, Sb₂ at 1.5 Å", "on_the_relaxed_bare_face": "each element's outermost atom lies at a depth of 0.0 Å for Sb, 0.0 Å for Ga and 1.8 Å for In", "hse06_gap_eV": 0.11, "r2scan_rvv10_gap_without_spin_orbit_coupling_eV": 0.06, "spin_orbit_coupling_included": true, "bare_ionisation_energy_eV": 4.36, "bare_electron_affinity_eV": 4.25}, "film": {"formula": "ScPt3", "space_group": "Pm-3m", "lattice_lengths_A": [3.973, 3.973, 3.973], "face": "(100)", "cells_in_the_ending": 1, "outer_planes_before_relaxing": "Pt₂, ScPt at 2.0 Å", "on_the_relaxed_bare_face": "each element's outermost atom lies at a depth of 0.0 Å for Pt and 1.8 Å for Sc", "note": "The lattice lengths are the unstrained crystal's, and the bare levels the strained film's.", "bare_work_function_eV": 5.27}, "fit": "5 cells of ScPt₃(100) on 4 of InGaSb₂(001), with [02-1] along [010], in 79.0 Å² and 124 atoms; the film is strained by +0.1% and +0.1% in the plane and +0.1% along its normal", "values": {"electron_barrier_eV": -0.0, "hole_barrier_eV": 0.12, "work_of_separation_J_per_m2": 2.9, "shortest_distance_across_A": 2.54, "interface_dipole_eV": 1.03}, "standard_errors": {"electron_barrier_eV": 0.2, "hole_barrier_eV": 0.2, "interface_dipole_eV": 0.2}, "definitions": {"electron_barrier_eV": "The substrate's conduction edge less the Fermi level.", "hole_barrier_eV": "The Fermi level less the substrate's valence edge.", "work_of_separation_J_per_m2": "The energy to part the interface into two relaxed slabs, with the film still strained.", "shortest_distance_across_A": "The shortest distance between an atom of the substrate and one of the film.", "interface_dipole_eV": "How far joining raises the film's levels against the substrate's, from where a common vacuum level puts them.", "standard_errors": "Rough allowances for tied endings, a field in a slab, charge in r²SCAN's bands or a semimetal's gap on the k-mesh. They aren't statistical, and leave out the method's own error."}, "search": ["the learned potential PET-MAD, with D3's dispersion, relaxed 32 placings of 4 pairs of endings, and has a work of separation of 2.91 J/m² for this one", "InGaSb₂(001) is made neutral by a partly filled outer plane, and ends, before relaxing and in 2 cells of its face, in Ga, Sb₂ at 1.5 Å", "ScPt₃ ends, before relaxing and in one cell of its face, in Pt₂, ScPt at 2.0 Å", "InGaSb₂'s indices are on its ordered cell's axes, and its (001) is the (100) face of its parent zincblende"], "other_endings": ["in the same DFT with InGaSb₂ ending in In, Sb₂ at 1.7 Å, which ranks 0.32 J/m² behind: electron barrier −0.02 eV, hole barrier 0.14 eV, dipole +1.24 eV and work of separation 2.62 J/m², with a bare ionisation energy of 4.17 eV for InGaSb₂ and Pt–Sb nearest across (its joined cell's furthest atom, of In, moved 2.37 Å; less sure, for charge in r²SCAN's own bands, a negative barrier, a rearranged joined cell and a rearranged bare slab)", "in the same DFT with ScPt₃ ending in ScPt, Pt₂ at 2.0 Å, which ranks 0.67 J/m² behind: electron barrier 0.18 eV, hole barrier −0.06 eV, dipole +0.22 eV and work of separation 2.24 J/m², with a bare work function of 4.65 eV for ScPt₃ and Pt–Ga nearest across (its joined cell's furthest atom, of Sb, moved 2.19 Å; less sure, for charge in r²SCAN's own bands, a negative barrier, a rearranged joined cell and a rearranged bare slab)"], "bonding": "shortest distance across 2.54 Å (Pt–Ga, the film's atom first); contacts within 1.17 times their covalent radii and 0.7 Å of both atoms' shortest: Pt–Ga 10.1 per nm² at 2.54–2.60 Å, Pt–Sb 20.2 per nm² at 2.60–2.75 Å", "structure": {"cell_A": [[0.0, 8.889, 0.0], [-8.889, 0.0, 0.0], [0.0, 0.0, 48.0]], "symbols": "Ga Sb Sb In In Sb Sb Ga Ga Sb Sb In In Sb Sb Ga Ga Sb Sb In In Sb Sb Ga Ga Sb Sb In In Sb Sb Ga Ga Sb Sb In In Sb Sb Ga Ga Sb Sb In In Sb Sb Ga Ga Sb Sb In In Sb Sb Ga Ga Sb Sb In In Sb Sb Ga Sc Pt Pt Pt Sc Pt Pt Pt Sc Pt Pt Pt Sc Pt Pt Pt Sc Pt Pt Pt Sc Pt Pt Pt Sc Pt Pt Pt Sc Pt Pt Pt Sc Pt Pt Pt Sc Pt Pt Pt Sc Pt Pt Pt Sc Pt Pt Pt Sc Pt Pt Pt Sc Pt Pt Pt Sc Pt Pt Pt", "substrate_atoms": 64, "positions_from_the_learned_potential_A": [[-2.22, 6.67, 6.58], [-6.67, 4.73, 6.59], [-2.22, 4.17, 6.59], [-8.89, 0.0, 8.38], [-0.0, 4.45, 8.38], [-0.0, 6.67, 10.11], [-8.88, 2.23, 10.11], [-2.22, 6.67, 11.58], [-2.22, 2.22, 11.58], [-6.67, 4.44, 13.06], [-2.22, 4.44, 13.06], [0.0, 0.0, 14.77], [0.0, 4.44, 14.77], [0.0, 6.67, 16.48], [0.0, 2.22, 16.48], [-2.22, 6.67, 17.97], [-2.22, 2.22, 17.97], [-6.67, 4.44, 19.45], [-2.22, 4.44, 19.45], [0.0, 0.0, 21.16], [0.0, 4.44, 21.16], [0.0, 6.67, 22.87], [0.0, 2.22, 22.87], [-2.22, 6.67, 24.35], [-2.22, 2.22, 24.35], [-6.63, 4.41, 25.86], [-2.35, 4.47, 25.86], [-8.84, 8.2, 27.3], [-0.04, 5.1, 27.31], [-2.91, 7.56, 29.65], [-0.97, 3.72, 29.71], [-4.45, 2.19, 29.84], [-6.67, 2.22, 6.58], [-2.22, 0.28, 6.59], [-6.66, 8.61, 6.59], [-4.44, 4.45, 8.38], [-4.44, 0.0, 8.38], [-4.45, 2.23, 10.11], [-4.44, 6.67, 10.11], [-6.67, 2.22, 11.58], [-6.67, 6.67, 11.58], [-2.22, 0.0, 13.06], [-6.67, 0.0, 13.06], [-4.44, 4.44, 14.77], [-4.44, 0.0, 14.77], [-4.44, 2.22, 16.48], [-4.44, 6.67, 16.48], [-6.67, 2.22, 17.97], [-6.67, 6.67, 17.97], [-2.22, 0.0, 19.45], [-6.67, 0.0, 19.45], [-4.44, 4.44, 21.16], [-4.44, 0.0, 21.16], [-4.44, 2.22, 22.87], [-4.44, 6.67, 22.87], [-6.67, 2.22, 24.35], [-6.67, 6.67, 24.35], [-2.24, 0.03, 25.86], [-6.54, 8.86, 25.86], [-4.49, 3.96, 27.69], [-4.39, 0.44, 27.69], [-7.93, 0.66, 29.71], [-5.99, 5.7, 29.65], [-0.0, 6.63, 29.73], [-0.01, 6.63, 41.42], [-6.23, 5.74, 41.35], [-7.12, 7.52, 39.4], [-8.01, 4.85, 39.4], [-0.01, 6.63, 37.41], [-6.23, 5.74, 37.41], [-7.13, 7.52, 35.43], [-8.01, 4.86, 35.43], [-0.01, 6.63, 33.4], [-6.26, 5.77, 33.46], [-7.1, 7.55, 31.33], [-7.98, 4.82, 31.35], [-5.34, 8.41, 41.42], [-2.67, 7.52, 41.35], [-3.56, 0.41, 39.4], [-4.45, 6.63, 39.4], [-5.34, 8.41, 37.41], [-2.67, 7.52, 37.41], [-3.56, 0.4, 35.45], [-4.45, 6.63, 35.44], [-5.34, 8.42, 33.47], [-2.65, 7.5, 33.46], [-3.56, 0.43, 31.5], [-4.45, 6.63, 31.53], [-7.12, 3.07, 41.42], [-4.45, 2.19, 41.35], [-5.34, 3.96, 39.4], [-6.23, 1.3, 39.4], [-7.12, 3.07, 37.41], [-4.45, 2.19, 37.41], [-5.35, 3.97, 35.45], [-6.23, 1.3, 35.45], [-7.11, 3.08, 33.48], [-4.46, 2.19, 33.51], [-5.34, 3.94, 31.5], [-6.17, 1.33, 31.48], [-3.56, 4.85, 41.42], [-0.9, 3.97, 41.35], [-1.79, 5.74, 39.4], [-2.67, 3.08, 39.4], [-3.57, 4.85, 37.41], [-0.9, 3.96, 37.41], [-1.78, 5.74, 35.43], [-2.67, 3.08, 35.45], [-3.57, 4.84, 33.47], [-0.9, 3.99, 33.47], [-1.81, 5.71, 31.33], [-2.73, 3.05, 31.48], [-1.79, 1.3, 41.42], [-8.01, 0.41, 41.35], [-0.01, 2.19, 39.4], [-0.9, 8.41, 39.4], [-1.79, 1.3, 37.41], [-8.01, 0.41, 37.41], [-0.01, 2.19, 35.44], [-0.89, 8.4, 35.43], [-1.8, 1.29, 33.48], [-8.01, 0.39, 33.47], [-0.01, 2.19, 31.56], [-0.92, 8.44, 31.34]], "relaxed_positions_A": [[-2.22, 6.67, 6.58], [-6.67, 4.73, 6.59], [-2.22, 4.17, 6.59], [-8.89, 0.0, 8.38], [0.0, 4.45, 8.38], [-0.0, 6.67, 10.11], [-8.88, 2.23, 10.11], [-2.22, 6.67, 11.58], [-2.22, 2.22, 11.58], [-6.67, 4.44, 13.06], [-2.22, 4.44, 13.06], [0.0, 0.0, 14.77], [0.0, 4.44, 14.77], [0.0, 6.67, 16.48], [0.0, 2.22, 16.48], [-2.22, 6.67, 17.97], [-2.22, 2.22, 17.97], [-6.67, 4.44, 19.45], [-2.22, 4.44, 19.45], [0.0, 0.0, 21.16], [0.0, 4.44, 21.16], [0.0, 6.67, 22.87], [0.0, 2.22, 22.87], [-2.22, 6.67, 24.35], [-2.22, 2.22, 24.35], [-6.63, 4.41, 25.84], [-2.35, 4.48, 25.85], [-8.86, 8.2, 27.32], [-0.03, 5.1, 27.32], [-2.87, 7.59, 29.69], [-0.97, 3.74, 29.72], [-4.45, 2.19, 29.89], [-6.67, 2.22, 6.58], [-2.22, 0.28, 6.59], [-6.66, 8.61, 6.59], [-4.44, 4.45, 8.38], [-4.44, 0.0, 8.38], [-4.45, 2.23, 10.11], [-4.44, 6.67, 10.11], [-6.67, 2.22, 11.58], [-6.67, 6.67, 11.58], [-2.22, 0.0, 13.06], [-6.67, 0.0, 13.06], [-4.44, 4.44, 14.77], [-4.44, 0.0, 14.77], [-4.44, 2.22, 16.48], [-4.44, 6.67, 16.48], [-6.67, 2.22, 17.97], [-6.67, 6.67, 17.97], [-2.22, 0.0, 19.45], [-6.67, 0.0, 19.45], [-4.44, 4.44, 21.16], [-4.44, 0.0, 21.16], [-4.44, 2.22, 22.87], [-4.44, 6.67, 22.87], [-6.67, 2.22, 24.35], [-6.67, 6.67, 24.35], [-2.26, 0.03, 25.85], [-6.54, 8.86, 25.85], [-4.5, 3.94, 27.71], [-4.39, 0.47, 27.71], [-7.93, 0.64, 29.73], [-6.03, 5.69, 29.7], [-0.01, 6.64, 29.8], [-0.01, 6.63, 41.46], [-6.23, 5.75, 41.38], [-7.12, 7.53, 39.44], [-8.0, 4.86, 39.44], [-0.01, 6.63, 37.44], [-6.23, 5.75, 37.44], [-7.13, 7.52, 35.47], [-8.01, 4.87, 35.47], [-0.01, 6.64, 33.43], [-6.24, 5.77, 33.48], [-7.1, 7.56, 31.4], [-7.99, 4.82, 31.42], [-5.34, 8.41, 41.46], [-2.67, 7.53, 41.38], [-3.56, 0.41, 39.44], [-4.45, 6.64, 39.44], [-5.34, 8.41, 37.44], [-2.67, 7.52, 37.44], [-3.56, 0.4, 35.48], [-4.45, 6.64, 35.47], [-5.34, 8.42, 33.49], [-2.66, 7.5, 33.48], [-3.56, 0.44, 31.54], [-4.45, 6.64, 31.55], [-7.12, 3.08, 41.46], [-4.45, 2.19, 41.38], [-5.34, 3.97, 39.44], [-6.23, 1.3, 39.44], [-7.12, 3.08, 37.44], [-4.45, 2.19, 37.44], [-5.34, 3.98, 35.48], [-6.23, 1.3, 35.48], [-7.11, 3.09, 33.5], [-4.45, 2.19, 33.53], [-5.34, 3.94, 31.54], [-6.18, 1.33, 31.53], [-3.56, 4.86, 41.46], [-0.89, 3.97, 41.38], [-1.78, 5.75, 39.44], [-2.67, 3.08, 39.44], [-3.56, 4.86, 37.44], [-0.9, 3.97, 37.44], [-1.78, 5.75, 35.47], [-2.67, 3.08, 35.48], [-3.56, 4.85, 33.49], [-0.89, 3.99, 33.49], [-1.8, 5.71, 31.4], [-2.72, 3.05, 31.53], [-1.79, 1.3, 41.46], [-8.01, 0.42, 41.38], [-0.01, 2.19, 39.44], [-0.89, 8.41, 39.44], [-1.79, 1.3, 37.44], [-8.01, 0.41, 37.44], [-0.01, 2.19, 35.47], [-0.89, 8.4, 35.47], [-1.79, 1.29, 33.5], [-8.01, 0.39, 33.49], [-0.01, 2.19, 31.57], [-0.92, 8.45, 31.42]], "largest_force_eV_per_A": 0.018}, "notes_on_the_results": {"known_limit": "Against measurements of liquid metals on crystals with a gap, this method's works of separation did worse than predicting no change. They are those of ideal, clean faces, and can be many times the measured ones, above all on diamond, SiC and nitrides. ", "warnings": ["InGaSb₂'s bare levels, and so the dipole, are those of its partly filled plane, and may be far from a real surface's. So may the line-up, where the crystals hardly bond.", "r²SCAN inverts InGaSb₂'s bands, at least with spin–orbit coupling, so its shifts are those of its p and s levels at Γ, which were told apart once beforehand. Its edges are less sure for that.", "The Fermi level has reached r²SCAN's own conduction band, whose carriers hold it back, so the barriers are less sure. The edges are read just behind the relaxed atoms.", "A negative barrier's size isn't reliable, since the edges were corrected after the charge had settled, and the k-mesh misses the band's extremum. It means that there is little or no barrier, and that the other is about the gap.", "The joined cell has rearranged, moving an atom of Sb in InGaSb₂ by 3.9 Å, and another search could end elsewhere.", "The crystals have begun to react or mix, and the values include that. These atoms have lost at least half of their shortest bonds to their own crystal, and are bonded to the other: 1 Ga of InGaSb₂ (from Sb to Pt).", "Alone, the slab of InGaSb₂ has rearranged, moving an atom of Ga by 1.4 Å. Its bare levels are that slab's, and the work is measured against it."]}, "run_times": ["structure search with the learned potential PET-MAD and D3 (124 atoms): 385 s on 16 vCPUs (AMD EPYC).", "r²SCAN+rVV10 potentials and edges of a bulk crystal in our DFT code (4 atoms): 4 s on 16 vCPUs (AMD EPYC).", "HSE06 band edges of a bulk crystal in our DFT code (4 atoms): 6 s on 16 vCPUs (AMD EPYC).", "r²SCAN+rVV10 relaxation of a slab in our DFT code, 7 runs (60 to 124 atoms): 22 to 674 s each on 16 vCPUs (AMD EPYC, Intel Xeon).", "r²SCAN+rVV10 single point of a slab in our DFT code, 7 runs (60 to 124 atoms): 39 to 531 s each on 16 vCPUs (AMD EPYC, Intel Xeon)."]}